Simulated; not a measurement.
{"formula": "Ag5Ge2O6", "space_group": "P-31m", "property": "Bader charges", "method": {"name": "r²SCAN, with Bader's analysis of the density", "program": "our DFT code", "known_error": "In our tests on over 100 crystals, our DFT code's and VASP's mean charges of an element differed by 0.01 e in the median, and by about 0.3 e at most, in perchlorates, where our DFT code's match a calculation with all the electrons."}, "notes": ["Sites are numbered by element in the order of the structure's list, and are given only where an element's atoms differ by 0.05 e or more.", "A Bader charge is not an oxidation state: in a salt it's usually smaller, and in an alloy it also counts how the atoms share the space.", "Our own script averages the atoms' charges, and gives any maximum of the density on a bond between two like atoms of a non-metal or metalloid to those atoms.", "Electrons between the atoms, as in an electride, count as an atom's unless the density has a maximum there."], "values": {"mean_charges_e": {"Ag": 0.45, "Ge": 2.45, "O": -1.19}, "charges_of_unlike_sites_e": {"Ag1": 0.49, "Ag2": 0.42}, "mean_basin_volumes_Å3": {"Ag": 15.9, "Ge": 6.8, "O": 11.5}}, "structure": {"cell": {"a": 5.332, "c": 6.577}, "sites": [["Ag", "2e", 0, 0, 0.2078], ["Ag", "3f", 0.5, 0, 0], ["Ge", "2d", "1/3", "2/3", 0.5], ["O", "6k", 0.403, 0, 0.3387]], "relaxed_in": "r²SCAN", "starting_structure": "a guess, made by putting other elements into another crystal's structure, and relaxing or resizing it with learned potentials"}, "ground_state": {"method": "r²SCAN", "program": "our DFT code", "energy_above_hull_meV_per_atom": 72, "magnetic_order": "none"}, "run_times": {"this_property": ["Our DFT code, r²SCAN single point with Bader charges (13 atoms, 648 k-points): 42 s on 4 vCPUs (Intel Xeon)."]}}